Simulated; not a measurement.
{"reaction": "BCl3 + HCOOH → BCl2OCHO + HCl", "what": "Protolysis in the gas: the HCOO of HCOOH takes the place of Cl on B, and that leaves with its H.", "about": "One reaction of two uncharged molecules in the gas. The first is a precursor for atomic layer or chemical vapour deposition, a fragment of one or the product of its earlier exchanges, and the other a co-reactant, etchant, by-product or radical that it may meet. Such reactions run where doses overlap, and are only analogues of those on a surface. The reaction was listed by rule, so the same pair may react faster in another way, and its molecules may never have been made. Each is taken as a monomer, though some, such as BH3 and many of Al's, dimerise. Formulas show which atoms are joined, and no multiple bonds.", "method": {"program": "PySCF 2.15.1, in Gaussian basis sets with density fitting. Elements beyond Kr have scalar-relativistic core potentials, and lighter ones no relativity.", "search": "The learned potential OrbMol-v2 searched each molecule's shapes, conformers and spins. It sought the path from random guesses with the bonds half made, and by drawing the free molecules together, and followed each saddle down on both sides. Isomers of one complex are taken to interconvert freely.", "structures": "The lowest few forms of each molecule and the lowest path's saddles were relaxed in ωB97X-D3(BJ), in def2-TZVP with def2-SVP on C and H. So were that path's intermediates, and the reactants' complex and the deepest one where the potential binds them by over 34 kJ/mol, in one whole spin. That functional also gave the harmonic vibrations (by finite differences), the dipoles, the Mayer bond orders and the Hirshfeld charges, whose free atoms are spherical, spin-restricted Hartree–Fock ones.", "energies": "Single points on those structures in def2-TZVPD, with no counterpoise correction. ωB97M-V is the main method, and each molecule has the spin that is lowest in it. Open shells are unrestricted, and so is a singlet saddle, pair's complex or molecule with a partly filled d shell, where ωB97X-D3(BJ) finds that lower. Those states were tested for stability only in that functional, from which the others start. The d⁰ molecules of Cr, Ru and Os were tested too, unless a doubt says otherwise, but are taken as open shells only where all four functionals prefer that by 8 kJ/mol or more, since exact exchange favours it. Other singlet molecules are restricted and untested. r²SCAN has no exact exchange, and usually puts barriers too low. Spin–orbit coupling is left out, but for the levels of free O, OH and halogen atoms, which are from separate first-order PBE0 runs in our DFT code.", "CCSD(T)": "On restricted Hartree–Fock orbitals with a frozen core, in def2-TZVPP, plus MP2's change on going to def2-QZVPP. It isn't extrapolated to a complete basis. Transition metals' outer s and p shells, and the d shells of Ga to Br and In to I, are correlated in these valence bases with no counterpoise correction, which overbinds their saddles and complexes (by up to 26 kJ/mol, or 39%, in a few tests in MP2).", "thermal_terms": "Ideal gases at 1 bar, of rigid rotors with unscaled harmonic vibrations, each in one conformer. The entropy of modes under about 100 cm⁻¹ is damped by Grimme's formula. All the methods share these terms.", "rates": "Transition-state theory from the free reactants over each saddle, with Eckart's tunnelling. That is in series with their meeting, as hard spheres 5 Å across, and with the products' parting, by detailed balance with such a meeting (or for a single product, with its falling apart at kT/h). They're forward rates, in the limit of high pressure, with any complex in a steady state. An error of 10 kJ/mol changes one eightfold at 300 °C. The shared entropies' error can be tenfold too, and isn't in the spread."}, "known_errors": ["Against measurements on small molecules, ωB97M-V missed three of our five marks. Its reaction enthalpies are off by 7 kJ/mol on average (8%) in 27 cases with no transition metal, which passed, and by 20 (24%) in 14 with one, which missed. Its 16 rates of abstraction are off threefold on average, which passed. Its 12 other rates are off twentyfold, and their changes between like cases by 106%, which missed. The worst are its only two of transition metals: Ti(NMe2)4 with NH3 is ten million times too slow, for no known reason, and Fe(CO)4 with H2, which changes spin, 20,000 times too fast. Its 20 activation energies are off by 7 kJ/mol (42%), which missed. In that order CCSD(T), which lacks that Ti case, is off by 6%, 16%, elevenfold, eightfold and 21%. Four more cases have no calculated rate. Nearly all the rates are of silanes and germanes, and none is of Mo, W, Ru, Rh or Ir, nor of an exchange between centres, a silylation, an addition to an oxo or a transfer of O.", "In 47 random cases with a rate, most of them small, a separate search from other random starts gave one over ten times higher in 1 (2%), by 300,000 times, and over ten times lower in 2.", "DFT refines only the potential's lowest saddle for a stage, unless that fails. "], "molecules": {"BCl3": {"spin": "singlet", "reacting_bonds": ["B–Cl 1.74 Å, order 1.33"], "charges_e": ["B +0.16"], "dipole_D": 0.0, "symmetry_number": 6}, "HCOOH": {"spin": "singlet", "reacting_bonds": ["H–O 0.97 Å, order 0.95"], "dipole_D": 1.52, "symmetry_number": 1}, "BCl2OCHO": {"spin": "singlet", "reacting_bonds": ["B–O 1.36 Å, order 1.32; summed over that group's 2 donor atoms, 1.36"], "charges_e": ["B +0.23"], "dipole_D": 2.14, "symmetry_number": 1}, "HCl": {"spin": "singlet", "reacting_bonds": ["H–Cl 1.28 Å, order 0.99"], "dipole_D": 1.26, "symmetry_number": 1}}, "reaction_enthalpy_at_298_K_kJ_mol": {"ωB97M-V": -15.5, "PW6B95-D3(BJ)": -13.8, "PBE0-D3(BJ)": -9.4, "r²SCAN-D4": -11.4, "CCSD(T)": -17.3, "range": "7.9 kJ/mol, 59% of their mean size", "signs": "agree"}, "of_which_zero_point_kJ_mol": -10.6, "reaction_entropy_at_298_K_J_mol_K": -4.6, "ωB97M-V_reaction_free_energy_at_1_bar_kJ_mol": {"100 °C": -13.4, "200 °C": -12.5, "300 °C": -11.8, "400 °C": -11.0}, "paths": [{"whole_spin": "singlet", "tries": 192, "path": "The lowest found. A lower one may exist.", "stages": [{"saddle_between": "the reactants' complex and the products' complex, by descents in DFT", "imaginary_mode_cm-1": "353i", "enthalpy_over_the_free_reactants_at_298_K_kJ_mol": {"ωB97M-V": -9.2, "PW6B95-D3(BJ)": -4.7, "PBE0-D3(BJ)": -14.9, "r²SCAN-D4": -20.5, "CCSD(T)": -3.6, "range": "16.9 kJ/mol, 160% of their mean size", "signs": "agree"}, "of_which_zero_point_kJ_mol": -6.0, "entropy_at_298_K_J_mol_K": -165.6, "parting": ["B–Cl 2.28 Å, order 0.52", "H–O 1.42 Å, order 0.23"], "forming": ["B–O 1.44 Å, order 1.02; summed over that group's 2 donor atoms, 1.04", "H–Cl 1.40 Å, order 0.72"], "charge_on_the_first_reactants_atoms_e": -0.1, "structure_Å": "Cl 0.00 0.00 0.00; B -1.63 0.70 0.06; Cl -1.86 2.30 0.77; Cl -2.66 -0.69 1.56; O -2.43 0.47 -1.11; C -2.78 -0.69 -1.61; H -3.09 -0.63 -2.67; O -2.81 -1.75 -1.00; H -2.73 -1.46 0.39"}], "lowest_complexes_found": [{"what": "the reactants' complex", "enthalpy_over_the_free_reactants_at_298_K_kJ_mol": {"ωB97M-V": -42.2, "PW6B95-D3(BJ)": -34.8, "PBE0-D3(BJ)": -43.2, "r²SCAN-D4": -41.9, "range": "8.4 kJ/mol, 21% of their mean size", "signs": "agree"}, "entropy_at_298_K_J_mol_K": -163.3, "parting": ["B–Cl 1.87 Å, order 1.03", "H–O 1.00 Å, order 0.84"], "forming": ["B–O 1.58 Å, order 0.74", "H–Cl 2.05 Å, order 0.17"], "charge_on_the_first_reactants_atoms_e": -0.33}]}], "rates": {"°C": [100, 200, 300, 400], "log10_rate_constant_cm3_per_molecule_and_s": {"ωB97M-V": [-13.8, -13.9, -13.9, -13.9], "PW6B95-D3(BJ)": [-14.4, -14.4, -14.3, -14.2], "PBE0-D3(BJ)": [-13.0, -13.3, -13.4, -13.5], "r²SCAN-D4": [-12.2, -12.6, -12.9, -13.0], "CCSD(T)": [-14.6, -14.5, -14.4, -14.3], "range": [2.4, 1.9, 1.5, 1.3]}, "ωB97M-V_log10_chance_per_collision": [-4.4, -4.5, -4.6, -4.6], "ωB97M-V_limited_at_300_°C_by": "a saddle", "ωB97M-V_tunnelling_factor_at_the_highest_saddle": [1.0, 1.0, 1.0, 1.0]}, "doubts": ["Some of these results are doubtful; see the notes after them."], "notes_on_the_results": {"doubts": ["Its highest saddle lies below the free reactants in electronic energy, where transition-state theory overstates the rate. No barrier was sought on the way into the complex before it."]}, "run_times": ["search over shapes, conformers and spins, with the learned potential OrbMol-v2, 4 runs (2 to 7 atoms): 10 to 28 s each on 4 vCPUs (AMD EPYC).", "ωB97X-D3(BJ) relaxations and vibrations, and single points in four functionals, in PySCF, 3 runs (2 to 5 atoms): 8 to 66 s each on 4 vCPUs (AMD EPYC).", "ωB97X-D3(BJ) relaxations and vibrations, and single points in four functionals, in PySCF (7 atoms): 265 s on 8 vCPUs (Intel Xeon).", "search for a reaction's path, with the learned potential OrbMol-v2, 2 runs (9 atoms): 171 to 317 s each on 16 vCPUs (AMD EPYC).", "ωB97X-D3(BJ) saddle search and vibrations, and single points in four functionals, in PySCF (9 atoms): 757 s on 8 vCPUs (AMD EPYC).", "ωB97X-D3(BJ) relaxation of a complex, its vibrations, and single points in four functionals, in PySCF (9 atoms): 361 s on 8 vCPUs (AMD EPYC).", "CCSD(T) in a triple-zeta basis, and MP2 in that and a quadruple-zeta one, in PySCF (9 atoms): 611 s on 16 vCPUs (AMD EPYC).", "CCSD(T) in a triple-zeta basis, and MP2 in that and a quadruple-zeta one, in PySCF, 3 runs (2 to 5 atoms): 4 to 63 s each on 4 vCPUs (AMD EPYC).", "CCSD(T) in a triple-zeta basis, and MP2 in that and a quadruple-zeta one, in PySCF (7 atoms): 258 s on 8 vCPUs (Intel Xeon)."]}